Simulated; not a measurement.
{"formula": "Hf5Sn3O", "space_group": "P6_3/mcm", "property": "Bader charges", "method": {"name": "r²SCAN, with Bader's analysis of the density", "program": "our DFT code", "known_error": "In our tests on over 100 crystals, our DFT code's and VASP's mean charges of an element differed by 0.01 e in the median, and by about 0.3 e at most, in perchlorates, where our DFT code's match a calculation with all the electrons."}, "notes": ["Sites are numbered by element in the order of the structure's list, and are given only where an element's atoms differ by 0.05 e or more.", "A Bader charge is not an oxidation state: in a salt it's usually smaller, and in an alloy it also counts how the atoms share the space.", "Our own script averages the atoms' charges, and gives any maximum of the density on a bond between two like atoms of a non-metal or metalloid to those atoms.", "Electrons between the atoms, as in an electride, count as an atom's unless the density has a maximum there.", "The values leave out spin–orbit coupling."], "values": {"mean_charges_e": {"Hf": 1.24, "Sn": -1.58, "O": -1.47}, "charges_of_unlike_sites_e": {"Hf1": 1.0, "Hf2": 1.4}, "mean_basin_volumes_Å3": {"Hf": 15.8, "Sn": 26.8, "O": 11.7}}, "structure": {"cell": {"a": 8.35, "c": 5.673}, "sites": [["Hf", "4d", "1/3", "2/3", 0], ["Hf", "6g", 0.234, 0, 0.25], ["Sn", "6g", 0.5995, 0, 0.25], ["O", "2b", 0, 0, 0]], "relaxed_in": "r²SCAN", "starting_structure": "a guess, made by putting other elements into a known structure and scaling its cell"}, "ground_state": {"method": "r²SCAN", "program": "our DFT code", "energy_above_hull_meV_per_atom": 65, "magnetic_order": "none"}, "run_times": {"this_property": ["Our DFT code, r²SCAN single point with Bader charges (18 atoms, 324 k-points): 54 s on 4 vCPUs (AMD EPYC)."]}}